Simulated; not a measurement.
{"formula": "Ag2B2SeS3", "space_group": "C2", "property": "spontaneous polarisation and its reversal", "method": {"name": "r²SCAN, with a search for a non-polar structure from which the Berry phase could be followed, at 0 K", "program": "The DFT code, with our own scripts for that search", "known_error": "The error of these figures isn't known, since our tests against measurement counted no such run."}, "notes": ["Of five far references that were found, DFT was given only the two that a learned potential, PET-OMat, chose after relaxing each itself. No value here is the potential's.", "References were sought only in the crystal's primitive cell. An antipolar order that needs a larger cell wasn't tried, and could lie far lower, even below the crystal.", "The search can miss a real ferroelectric, as in our tests it did NaNO₂, which reverses by turning its groups.", "The remaining notes are on the crystal's structure and ground state.", "r²SCAN puts Cu's and Ag's filled d levels too high, so such a compound's gap is typically 0.6 to 1.1 eV too narrow, and can close."], "caution": "Some of these results are doubtful; see the notes after them.", "structure": {"cell": {"a": 10.075, "b": 5.472, "c": 5.699, "beta": 121.21}, "sites": [["Ag", "4c", 0.1391, 0, 0.8991], ["B", "4c", 0.1289, 0.463, 0.3893], ["Se", "2a", 0, 0.6348, 0], ["S", "2b", 0, 0.296, 0.5], ["S", "4c", 0.2593, 0.2235, 0.3529]], "relaxed_in": "r²SCAN", "starting_structure": "a guess, made by putting other elements into a known structure and scaling its cell"}, "values": {"spontaneous_polarisation_μC_per_cm2": null, "switching_barrier_upper_bound_meV_per_atom": null, "polar_well_depth_upper_bound_meV_per_atom": null, "ideal_switching_field_upper_bound_MV_per_cm": null}, "ground_state": {"method": "r²SCAN", "program": "dft", "energy_above_hull_meV_per_atom": 83, "magnetic_order": "none"}, "notes_on_the_results": {"notes": ["This run failed a check, so its figures are only in these notes, as calculated, and aren't given as values. The non-polar structure that was found is so distant that, without a firm path to it, it says little of the polar well.", "No polarisation or barrier is given. The reference is a non-polar structure halfway to the reversed crystal, but it has no gap, or one under 0.15 eV, in r²SCAN (whose gaps are usually too narrow). Each atom is taken straight to a nearby place of its kind in the reversed copy, so routes on which a group turns far, and most on which layers slide, aren't tried.", "Relaxed with its symmetry held, the reference has space group C2/m, and came out 808 meV per atom above the crystal.", "With its own axes and origin, it has a = 11.011 Å, b = 6.13 Å, c = 6.483 Å and beta = 121.48°, with Ag at 4i (0.2185, 0, 0.9353), B at 4i (0.1397, 0, 0.4014), Se at 2a (0, 0, 0), S at 2c (0, 0, 0.5) and S at 4f (0.25, 0.25, 0.5).", "Another reference, in space group Immm, lies 1223 meV per atom above the crystal. It gives no polarisation, since it has no gap, or one under 0.15 eV, in r²SCAN (whose gaps are usually too narrow).", "The reference lies so high that it says little of how firmly the crystal is polar, and no depth is given for the polar well.", "The search found only far references, which take a large shear, or a shift of over 1.2 Å for some atom or 0.56 Å as a root mean square. A real crystal may well not switch by so long a route."]}, "run_times": {"this_property": ["The learned potential PET-OMat, screening of polarisation-switching paths (8 atoms, 5 paths): 26 s on 4 vCPUs (AMD EPYC).", "r²SCAN relaxation, 2 runs (8 atoms): 20 s (64 k-points, 14 steps) and 33 s (72 k-points, 17 steps) on 4 vCPUs (AMD EPYC).", "r²SCAN relaxation, 3 runs (8 atoms): from 12 s (288 k-points, 10 steps) to 23 s (648 k-points, 9 steps) on 16 vCPUs (AMD EPYC), summing to 49 s.", "r²SCAN single point (8 atoms, 480 k-points): 10 s on 16 vCPUs (AMD EPYC).", "r²SCAN single point (8 atoms, 648 k-points): 17 s on 4 vCPUs (AMD EPYC).", "Together these used 22 vCPU-minutes."]}}